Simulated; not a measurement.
{"series": "The clean faces of Al3Ta in I4/mmm (139)", "what_changes": "the face and its ending", "about": "These values are gathered from the members' own records, and the series may have further members that aren't given here. A pair of members is compared in the methods that have both. The methods disagree on it if two put it in opposite orders, each by more than any stated margin, and it's otherwise too close to tell if one is within that margin. Signs are counted likewise. A percentage is null where the mean size is within the margin. Agreement between methods doesn't show that they're right.", "quantities": [{"quantity": "the surface energy, in J/m²", "methods_and_checks": ["Plane-wave PAW DFT, with no Hubbard U or spin–orbit coupling. rev-vdW-DF2 made the structures, and the other functionals are single points on those. Each energy had a search for lower electronic states, and is extrapolated to no smearing. optB88-vdW is close kin to rev-vdW-DF2, so their agreement shows little, and RPBE has no dispersion, which leaves layered and molecular crystals strained or unbound. Each slab is at least 12 Å thick, with the same ending on both sides and its middle held, and was shaken and relaxed in the face's smallest cell, so no larger reconstruction was searched. optB88-vdW and RPBE have spin on a slab only where rev-vdW-DF2 found a moment. Only up to nine faces with the smallest cells were tried, and none whose two sides can't be alike. Surface energies are at the middle of the range of chemical potentials, whose limits are where the film lies beside its neighbours among the solids that were calculated, by each functional's static energies. The indices are those of a cell with sides of 3.846, 3.846 and 8.550 Å. These surface energies and work functions haven't been checked against measurements."], "members": [{"member": "(110), ending 2, whose outer planes as cut, with their depths in Å, are Al2 0.0; AlTa 1.4; Al2 2.7; AlTa 4.1", "rev-vdW-DF2": 1.38, "r²SCAN+rVV10": 1.55, "optB88-vdW": 1.25, "RPBE": 1.13}, {"member": "(101), ending 4, whose outer planes as cut, with their depths in Å, are Al 0.0; Al 0.9; Al 1.8; Ta 2.6", "rev-vdW-DF2": 1.74, "r²SCAN+rVV10": 2.0, "optB88-vdW": 1.61, "RPBE": 1.52}, {"member": "(103), ending 4, whose outer planes as cut, with their depths in Å, are Al 0.0; Al 0.6; Al 1.1; Ta 1.7", "rev-vdW-DF2": 1.76, "r²SCAN+rVV10": 1.98, "optB88-vdW": 1.63, "RPBE": 1.53}, {"member": "(001), ending 2, whose outer planes as cut, with their depths in Å, are Al2 0.0; AlTa 2.1; Al2 4.3; AlTa 6.4", "rev-vdW-DF2": 1.77, "r²SCAN+rVV10": 2.02, "optB88-vdW": 1.66, "RPBE": 1.57}, {"member": "(211), ending 4, whose outer planes as cut, with their depths in Å, are Al 0.0; Al 0.4; Al 0.8; Ta 1.3", "rev-vdW-DF2": 1.77, "r²SCAN+rVV10": 2.0, "optB88-vdW": 1.64, "RPBE": 1.53}, {"member": "(112), whose outer planes as cut, with their depths in Å, are Al3Ta 0.0; Al3Ta 2.3; Al3Ta 4.6; Al3Ta 6.9", "rev-vdW-DF2": 1.81, "r²SCAN+rVV10": 2.01, "optB88-vdW": 1.68, "RPBE": 1.49}, {"member": "(213), ending 1, whose outer planes as cut, with their depths in Å, are Al 0.0; Al 0.4; Ta 0.7; Al 1.1", "rev-vdW-DF2": 1.91, "r²SCAN+rVV10": 2.14, "optB88-vdW": 1.78, "RPBE": 1.64}, {"member": "(213), ending 4, whose outer planes as cut, with their depths in Å, are Al 0.0; Al 0.4; Al 0.7; Ta 1.1", "rev-vdW-DF2": 1.92, "r²SCAN+rVV10": 2.16, "optB88-vdW": 1.79, "RPBE": 1.65}, {"member": "(101), ending 1, whose outer planes as cut, with their depths in Å, are Al 0.0; Al 0.9; Ta 1.8; Al 2.6", "rev-vdW-DF2": 1.97, "r²SCAN+rVV10": 2.19, "optB88-vdW": 1.84, "RPBE": 1.73}, {"member": "(103), ending 1, whose outer planes as cut, with their depths in Å, are Al 0.0; Al 0.6; Ta 1.1; Al 1.7", "rev-vdW-DF2": 2.1, "r²SCAN+rVV10": 2.38, "optB88-vdW": 1.95, "RPBE": 1.84}, {"member": "(100), whose outer planes as cut, with their depths in Å, are Al3Ta 0.0; Al3Ta 1.9; Al3Ta 3.8; Al3Ta 5.8", "rev-vdW-DF2": 2.11, "r²SCAN+rVV10": 2.34, "optB88-vdW": 1.99, "RPBE": 1.82}, {"member": "(213), ending 2, whose outer planes as cut, with their depths in Å, are Al 0.0; Ta 0.4; Al 0.7; Al 1.1", "rev-vdW-DF2": 2.17, "r²SCAN+rVV10": 2.42, "optB88-vdW": 2.04, "RPBE": 1.86}, {"member": "(211), ending 1, whose outer planes as cut, with their depths in Å, are Al 0.0; Al 0.4; Ta 0.8; Al 1.3", "rev-vdW-DF2": 2.21, "r²SCAN+rVV10": 2.49, "optB88-vdW": 2.07, "RPBE": 1.95}, {"member": "(211), ending 2, whose outer planes as cut, with their depths in Å, are Al 0.0; Ta 0.4; Al 0.8; Al 1.3", "rev-vdW-DF2": 2.3, "r²SCAN+rVV10": 2.54, "optB88-vdW": 2.16, "RPBE": 1.99}, {"member": "(102), whose outer planes as cut, with their depths in Å, are Al3Ta 0.0; Al3Ta 1.4; Al3Ta 2.9; Al3Ta 4.3", "rev-vdW-DF2": 2.34, "r²SCAN+rVV10": 2.61, "optB88-vdW": 2.2, "RPBE": 2.05}, {"member": "(101), ending 2, whose outer planes as cut, with their depths in Å, are Al 0.0; Ta 0.9; Al 1.8; Al 2.6", "rev-vdW-DF2": 2.51, "r²SCAN+rVV10": 2.79, "optB88-vdW": 2.37, "RPBE": 2.22}, {"member": "(001), ending 1, whose outer planes as cut, with their depths in Å, are AlTa 0.0; Al2 2.1; AlTa 4.3; Al2 6.4", "rev-vdW-DF2": 2.52, "r²SCAN+rVV10": 2.84, "optB88-vdW": 2.36, "RPBE": 2.17}, {"member": "(213), ending 3, whose outer planes as cut, with their depths in Å, are Ta 0.0; Al 0.4; Al 0.7; Al 1.1", "rev-vdW-DF2": 2.65, "r²SCAN+rVV10": 2.92, "optB88-vdW": 2.5, "RPBE": 2.31}, {"member": "(103), ending 2, whose outer planes as cut, with their depths in Å, are Al 0.0; Ta 0.6; Al 1.1; Al 1.7", "rev-vdW-DF2": 2.71, "r²SCAN+rVV10": 3.0, "optB88-vdW": 2.57, "RPBE": 2.41}, {"member": "(211), ending 3, whose outer planes as cut, with their depths in Å, are Ta 0.0; Al 0.4; Al 0.8; Al 1.3", "rev-vdW-DF2": 2.72, "r²SCAN+rVV10": 3.0, "optB88-vdW": 2.58, "RPBE": 2.39}, {"member": "(110), ending 1, whose outer planes as cut, with their depths in Å, are AlTa 0.0; Al2 1.4; AlTa 2.7; Al2 4.1", "rev-vdW-DF2": 2.77, "r²SCAN+rVV10": 3.07, "optB88-vdW": 2.62, "RPBE": 2.45}, {"member": "(103), ending 3, whose outer planes as cut, with their depths in Å, are Ta 0.0; Al 0.6; Al 1.1; Al 1.7", "rev-vdW-DF2": 3.01, "r²SCAN+rVV10": 3.3, "optB88-vdW": 2.85, "RPBE": 2.67}, {"member": "(101), ending 3, whose outer planes as cut, with their depths in Å, are Ta 0.0; Al 0.9; Al 1.8; Al 2.6", "rev-vdW-DF2": 3.59, "r²SCAN+rVV10": 3.88, "optB88-vdW": 3.43, "RPBE": 3.22}], "agreement": {"margin": 0.03, "all methods": {"on_each_member's_sign": {"agree": 23, "disagree": 0}, "on_each_pair's_order": {"agree": 236, "disagree": 5, "too_close_to_tell": 12}}, "r²SCAN+rVV10 against rev-vdW-DF2": {"on_each_member's_sign": {"agree": 23, "disagree": 0}, "on_each_pair's_order": {"agree": 238, "disagree": 0, "too_close_to_tell": 15}, "mean_difference": 0.256, "mean_absolute_difference_as_percent_of_the_mean_size": 11.4, "mean_absolute_difference_in_changes_between_members_as_percent_of_their_mean_size": 7.1}, "optB88-vdW against rev-vdW-DF2": {"on_each_member's_sign": {"agree": 23, "disagree": 0}, "on_each_pair's_order": {"agree": 241, "disagree": 0, "too_close_to_tell": 12}, "mean_difference": -0.138, "mean_absolute_difference_as_percent_of_the_mean_size": 6.1, "mean_absolute_difference_in_changes_between_members_as_percent_of_their_mean_size": 2.5}, "RPBE against rev-vdW-DF2": {"on_each_member's_sign": {"agree": 23, "disagree": 0}, "on_each_pair's_order": {"agree": 238, "disagree": 3, "too_close_to_tell": 12}, "mean_difference": -0.287, "mean_absolute_difference_as_percent_of_the_mean_size": 12.8, "mean_absolute_difference_in_changes_between_members_as_percent_of_their_mean_size": 9.2}}}]}